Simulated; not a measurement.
{"formula": "BiRh3Te5", "space_group": "P2/m", "property": "orbital make-up of the electronic states", "method": {"name": "r²SCAN, with Löwdin's projections of the states", "program": "our DFT code", "known_error": "In our tests on 61 crystals, our DFT code and VASP agreed within 0.05 eV on a centre and 1 point on a share nine times in ten, but another choice of orbitals often changes a share by 10 to 60% of itself, and typically moves a centre by 0.1 eV, or by 0.3 for an early metal's d and 0.7 for a metal's p."}, "notes": ["Our DFT code projects the states on free atoms' orbitals, made orthogonal by Löwdin's method, and our own script averages over energy, so counts and shares are approximate.", "A shell's centre is the mean energy of the middle 80% of its filled states, over all its element's atoms, and its marks are the means around their 10% and 90% points. Its count includes its share of the bonds, so a formally empty shell has one too.", "Energies are from the Fermi level, and states are counted down to −12 eV, or −17 for Bi 6s, Bi 6p, Te 5s and Te 5p. A shell may have gaps between its marks, so its centre is a mean and needn't be a level. Weight in a distant band can pull a mark far out, and the centre too.", "Densities of states are of both spins, and are converged to about 5%, except beside narrow peaks and in dips. Those at the Fermi level are averaged over about 0.1 eV, so beside a steep edge they take in its tail.", "The rest of the states lies in shells that aren't named, such as most elements' outer s, or in no orbital, as between the atoms. Most metals' empty p shells aren't projected on, so their neighbours' counts and shares take in part of that weight.", "These states are calculated without spin–orbit coupling, which would split Bi 6p and Te 5p."], "values": {"filled_shells": {"Bi 6s": {"electrons_per_atom": 1.8, "centre_eV": -11.41, "lower_mark_eV": -13.0, "upper_mark_eV": -7.3}, "Bi 6p": {"electrons_per_atom": 3.0, "centre_eV": -3.46, "lower_mark_eV": -7.0, "upper_mark_eV": -1.3}, "Rh 4d": {"electrons_per_atom": 8.3, "centre_eV": -3.1, "lower_mark_eV": -5.2, "upper_mark_eV": -1.6}, "Te 5s": {"electrons_per_atom": 1.8, "centre_eV": -12.32, "lower_mark_eV": -13.6, "upper_mark_eV": -8.0}, "Te 5p": {"electrons_per_atom": 4.0, "centre_eV": -4.19, "lower_mark_eV": -6.4, "upper_mark_eV": -1.6}}, "states_at_the_fermi_level_per_eV_per_atom": 0.55, "mean_states_per_eV_per_atom_in_ranges_from_the_fermi_level": {"−1.5 to 0 eV": 0.29, "−0.3 to 0 eV": 0.46, "0 to 0.3 eV": 0.67, "0 to 1.5 eV": 0.64}, "shares_at_the_fermi_level_percent": {"Rh 4d": 44, "Te 5p": 39, "Te 5s": 8, "Bi 6p": 4, "Bi 6s": 2, "the rest": 3}, "states_at_the_fermi_level_per_eV_per_atom_of_its_element": {"Bi 6s": 0.097, "Bi 6p": 0.19, "Rh 4d": 0.73, "Te 5s": 0.078, "Te 5p": 0.39}}, "structure": {"cell": {"a": 5.473, "b": 4.101, "c": 19.47, "beta": 91.26}, "sites": [["Bi", "2m", 0.2274, 0, 0.2115], ["Rh", "1a", 0, 0, 0], ["Rh", "1h", 0.5, 0.5, 0.5], ["Rh", "2m", 0.008, 0, 0.6644], ["Rh", "2n", 0.49, 0.5, 0.8354], ["Te", "2m", 0.2147, 0, 0.8786], ["Te", "2m", 0.224, 0, 0.5435], ["Te", "2n", 0.2751, 0.5, 0.3768], ["Te", "2n", 0.2797, 0.5, 0.7118], ["Te", "2n", 0.2805, 0.5, 0.0446]], "relaxed_in": "r²SCAN", "starting_structure": "a guess, made by putting other elements into another crystal's structure, and relaxing or resizing it with learned potentials"}, "ground_state": {"method": "r²SCAN", "program": "our DFT code", "energy_above_hull_meV_per_atom": 21, "magnetic_order": "none"}, "notes_on_the_results": {"notes": ["Within 1.5 eV of the Fermi level the density of states, per eV and atom and averaged over about 0.1 eV, is highest (0.72) at +0.95 eV. Within 1.5 eV of the Fermi level it is lowest (0.16) at −1.00 eV."]}, "run_times": {"this_property": ["Our DFT code, r²SCAN single point with density of states (18 atoms, 189 k-points, 768-point k-mesh for the density of states): 98 s on 16 vCPUs (AMD EPYC)."]}}